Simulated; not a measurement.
{"formula": "Ag2SiTe3", "space_group": "Cc", "property": "surface energy and band edges", "of": {"face": "(0 1 0)", "termination": "AgTe, with Ag at 1.85 Å beneath it as cut"}, "method": {"name": "r²SCAN+rVV10 on a slab", "program": "dft"}, "notes": ["The cut breaks 11.3 Ag–Te (2.73 to 2.79 Å) bonds per nm², for the two new faces together.", "The slab is bare and stoichiometric. A learned potential (PET-OMat) chose its cut and starting positions, from which r²SCAN+rVV10 relaxed it, with its middle held.", "The values leave out spin–orbit coupling.", "The remaining notes are on the crystal's structure and ground state.", "r²SCAN+rVV10 puts Cu's and Ag's filled d levels too high, so such a compound's gap is typically 0.6 to 1.1 eV too narrow, and can close.", "With spin–orbit coupling a gap in r²SCAN+rVV10 is usually too narrow, so it needn't be nearer the real one than the gap without."], "caution": "Some of these results are doubtful; see the notes after them.", "structure": {"cell": {"a": 7.431, "b": 13.48, "c": 7.399, "beta": 105.87}, "sites": [["Ag", "4a", 0, 0.0958, 0], ["Ag", "4a", 0.0325, 0.2654, 0.5385], ["Si", "4a", 0.0421, 0.42, 0.0421], ["Te", "4a", 0.3884, 0.4161, 0.1143], ["Te", "4a", 0.3988, 0.0695, 0.1777], ["Te", "4a", 0.4135, 0.2321, 0.6507]], "relaxed_in": "r²SCAN+rVV10", "starting_structure": "a guess, made by putting other elements into another crystal's structure, and relaxing or resizing it with learned potentials", "slab": {"atoms": 36, "thickness_A": 20.2, "surface_cell": {"a": 7.4, "b": 7.43, "gamma": 105.9}}}, "values": {"surface_energy_J_per_m2": null, "ionisation_energy_eV": null, "electron_affinity_eV": null}, "ground_state": {"method": "r²SCAN+rVV10", "program": "dft", "energy_above_hull_meV_per_atom": 21, "magnetic_order": "none"}, "notes_on_the_results": {"notes": ["More than 3.5 Å below the face, neighbouring atoms move 0.5 Å against each other as the slab relaxes, so it may no longer be a piece of this crystal. So its figures are unreliable, and none is given as a value.", "The remaining notes are on the crystal's structure and ground state.", "Another structure of this formula, one built by analogy with a form of Ag₂SiS₃, in space group P2_1/c, lies 6 meV per atom below the crystal."], "on_the_method": {"known_error": "None applies, since it gives no value."}}, "run_times": {"this_property": ["The learned potential PET-OMat, first guess at the structure, which DFT may not use (12 atoms): 12 s on 4 vCPUs (Intel Xeon).", "The learned potential PET-OMat, screening and relaxations of candidate slabs, 5 runs (at most 128 atoms): from 61 s (1 face) to 8.2 min (14 faces) on 16 vCPUs, summing to 15 min.", "r²SCAN+rVV10 single point, 31 runs: from 14 s (24 atoms, 6 k-points, cell with vacuum) to 5.6 min (60 atoms, 48 k-points, cell with vacuum) on 16 vCPUs (AMD EPYC), summing to 51 min.", "r²SCAN+rVV10 single point, 3 runs (12 atoms): from 28 s to 40 s (both of those: 80 k-points) on 4 vCPUs (AMD EPYC), summing to 1.8 min.", "r²SCAN+rVV10 relaxation in a fixed cell, 8 runs (cell with vacuum): from 54 s (24 atoms, 9 k-points, 9 steps) to 4.3 min (60 atoms, 20 k-points, 6 steps) on 16 vCPUs (AMD EPYC), summing to 15 min.", "r²SCAN+rVV10 single point with band energies, 3 runs (cell with vacuum): from 77 s (36 atoms, 16 k-points, bands at 20 k-points) to 4.7 min (60 atoms, 48 k-points, bands at 17 k-points) on 16 vCPUs (AMD EPYC), summing to 7.3 min.", "r²SCAN+rVV10 single point with band energies, 2 runs (12 atoms, bands at 1 k-point): 19 s (45 k-points) and 24 s (4×4×4 k-mesh) on 4 vCPUs (AMD EPYC).", "HSE06 single point with band energies (12 atoms, 45 k-points, bands at 4 k-points): 71 s on 16 vCPUs (AMD EPYC).", "HSE06 single point, 2 runs: 3.1 min (12 atoms, 45 k-points) and 12 min (24 atoms, 6 k-points, cell with vacuum) on 16 vCPUs (AMD EPYC).", "Together these used 28 vCPU-hours.", "These runs were for 10 cuts of its faces together."]}}